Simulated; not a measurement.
{"material": "P6₃/mcm Hf₅Si₃(0001) on Fm-3m AgBr(111)", "family": "metals on semiconductors and insulators", "design": {"substrate": "AgBr", "film": "Hf5Si3", "fit": 1}, "method": "One abrupt interface between two stoichiometric slabs in vacuum, at 0 K, with the film strained to the substrate. Indices are on the axes of each space group's standard setting. Each crystal was relaxed beforehand in r²SCAN+rVV10 in VASP. The learned potential PET-MAD ranked its faces and endings, and with D3 chose the arrangement, and but for magnetic metals and some other magnets set the film's thinning and inner displacements and each slab's far face, which DFT holds as they are. r²SCAN+rVV10 in our DFT code (PAW, 480 eV, dipole correction) relaxed up to 6 Å on each side of the interface, and the same atoms of each slab alone, for up to three pairs of endings. The values are those of the pair with the highest work of separation less the cost of its two cuts, which is the potential's less what the bare slabs gain in DFT. Band edges are those of the unstrained bulk crystals in HSE06, plus any spin–orbit shift from r²SCAN in VASP, lined up by the atoms' potentials in each slab's middle, and followed to the interface along any field there.", "check_against_measurements": {"summary": "The barriers were compared with published measurements on 249 pairs, whatever face was measured and with a pair's two barriers related by its measured gap, and were 0.45 eV off for electrons and 0.53 for holes (root mean square), with the largest misses on wide gaps. Their differences between two substrates under one metal beat predicting none, though for electrons only narrowly without the gaps of over 5 eV, but those between two metals on one substrate didn't: they were 0.44 eV off against 0.38, though 70% of those measured at 0.2 eV or more had the right sign. The works were compared with those of 62 pairs, mostly from liquid drops on ceramics or glass and then raised by 28% (the median by which the solid metals' calculated surface energies exceed their liquids' measured surface tensions), and were 0.76 J/m² too high on average, most of all on nitrides, SiC and diamond, and their differences were worse than predicting none (1.04 against 0.54 J/m²). The dipole is unchecked. Where two metals' barriers were calculated to differ by 0.65 eV or more, the measured difference was typically a third of that, so a ranking of metals is the calculation's, and may not hold in real contacts. The 25 electron barriers that were calculated at 0.6 eV or less, with 1.5 eV or more for holes, were 0.5 eV too low on average. About a fifth of the library was added after this comparison: most of its magnets, ordered alloys and semimetals, every crystal of over 24 atoms, and those with Pr, Nd or a noble gas. Eleven electron barriers with those metals, seven of them Cr's, were then 0.77 eV off, or 0.43 without Cr on BN, which was 2.2 eV too low. Three more were stopped unfinished.", "properties": {"electron barrier": {"bar": "missed, with an error in a change of substrate of 0.63 eV, against a bar of 0.40 and 1.31 for predicting no change", "least_change_taken_as_resolved": "0.65 eV"}, "hole barrier": {"bar": "missed, with an error in a change of substrate of 0.80 eV, against a bar of 0.40 and 1.71 for predicting no change", "least_change_taken_as_resolved": "0.8 eV"}}, "failed": {"a barrier's change between two metals on one substrate": "an error of 0.44 eV, against a bar of 0.40 and 0.38 for predicting no change", "work of separation": "an error in a change of 1.04 J/m², against a bar of 0.45 and 0.54 for predicting no change"}}, "known_limit": "Against measurements of liquid metals on crystals with a gap, this method's works of separation did worse than predicting no change. They are those of ideal, clean faces, and can be many times the measured ones, above all on diamond, SiC and nitrides. Our DFT code often warns that a k-mesh, which is shifted off Γ, lacks the crystal's symmetry. For 107 bulk crystals with that warning, the HSE06 gaps were within 0.1 eV of VASP's. Its effect on the slabs is untested.", "warnings": ["Nothing tests how far the two crystals would react in time, or whether this interface could be grown. Other faces, endings or oxygen contents can give very different values."], "caution": "Some of these results are doubtful; see the notes after them.", "substrate": {"formula": "AgBr", "space_group": "Fm-3m", "lattice_lengths_A": [5.74, 5.74, 5.74], "face": "(111)", "cells_in_the_ending": 2, "outer_planes_before_relaxing": "Br, Ag₂ at 1.7 Å", "on_the_relaxed_bare_face": "each element's outermost atom lies at a depth of 0.0 Å for Br and 1.4 Å for Ag", "hse06_gap_eV": 1.94, "r2scan_rvv10_gap_without_spin_orbit_coupling_eV": 1.24, "spin_orbit_coupling_included": true, "bare_ionisation_energy_eV": 6.79, "bare_electron_affinity_eV": 4.85}, "film": {"formula": "Hf5Si3", "space_group": "P6_3/mcm", "lattice_lengths_A": [7.846, 7.846, 5.456], "face": "(0001)", "cells_in_the_ending": 1, "outer_planes_before_relaxing": "Hf₂, Hf₃Si₃ at 1.4 Å, Hf₂ at 2.7 Å", "on_the_relaxed_bare_face": "each element's outermost atom lies at a depth of 0.0 Å for Hf and 1.2 Å for Si", "note": "The lattice lengths are the unstrained crystal's, and the bare levels the strained film's.", "bare_work_function_eV": 3.24}, "fit": "1 cell of Hf₅Si₃(0001) on 4 of AgBr(111), with [2-1-10] along [10-1], in 57.1 Å² and 96 atoms; the film is strained by +3.5% and +3.5% in the plane and −1.4% along its normal", "values": {"electron_barrier_eV": 0.37, "hole_barrier_eV": 1.57, "work_of_separation_J_per_m2": 2.6, "shortest_distance_across_A": 2.57, "interface_dipole_eV": -1.99}, "standard_errors": {}, "definitions": {"electron_barrier_eV": "The substrate's conduction edge less the Fermi level.", "hole_barrier_eV": "The Fermi level less the substrate's valence edge.", "work_of_separation_J_per_m2": "The energy to part the interface into two relaxed slabs, with the film still strained.", "shortest_distance_across_A": "The shortest distance between an atom of the substrate and one of the film.", "interface_dipole_eV": "How far joining raises the film's levels against the substrate's, from where a common vacuum level puts them."}, "search": ["the learned potential PET-MAD, with D3's dispersion, relaxed 64 placings of 6 pairs of endings, and has a work of separation of 2.54 J/m² for this one", "AgBr(111) is made neutral by a partly filled outer plane, and ends, before relaxing and in 2 cells of its face, in Br, Ag₂ at 1.7 Å", "Hf₅Si₃ ends, before relaxing and in one cell of its face, in Hf₂, Hf₃Si₃ at 1.4 Å, Hf₂ at 2.7 Å"], "other_endings": ["in the same DFT with Hf₅Si₃ ending in Hf, Hf₃Si₃ at 1.4 Å, Hf₂ at 2.7 Å (the cut goes through a plane of Hf₂, and leaves it partly filled, with Hf), which ranks 0.37 J/m² behind: electron barrier 0.42 eV, hole barrier 1.53 eV, dipole −1.89 eV and work of separation 2.28 J/m², with a bare work function of 3.37 eV for Hf₅Si₃ and Si–Ag nearest across (its joined cell's furthest atom, of Ag, moved 3.57 Å; less sure, for a rearranged joined cell and a rearranged bare slab)", "in the same DFT with AgBr ending in Ag, Br₂ at 1.7 Å, which ranks 0.44 J/m² behind: electron barrier 0.01 eV, hole barrier 1.94 eV, dipole −1.43 eV and work of separation 2.09 J/m², with a bare ionisation energy of 6.61 eV for AgBr and Si–Ag nearest across (its joined cell's furthest atom, of Ag, moved 2.49 Å; less sure, for charge in r²SCAN's own bands, a rearranged joined cell, a rearranged bare slab and the start of a reaction or of mixing)"], "bonding": "shortest distance across 2.57 Å (Si–Ag, the film's atom first); contacts within 1.17 times their covalent radii and 0.7 Å of both atoms' shortest: Si–Ag 1.8 per nm² at 2.57 Å, Hf–Br 12.3 per nm² at 2.69–2.90 Å, Hf–Ag 15.8 per nm² at 2.80–3.05 Å", "structure": {"cell_A": [[-8.117, 0.0, 0.0], [4.059, -7.03, 0.0], [0.0, 0.0, 50.4]], "symbols": "Br Ag Ag Br Br Ag Ag Br Br Ag Ag Br Br Ag Ag Br Br Ag Ag Br Br Ag Ag Br Br Ag Ag Br Br Ag Ag Br Br Ag Ag Br Br Ag Ag Br Br Ag Ag Br Br Ag Ag Br Br Ag Ag Br Br Ag Ag Br Hf Hf Hf Si Si Si Hf Hf Hf Hf Hf Si Si Si Hf Hf Hf Hf Hf Si Si Si Hf Hf Hf Hf Hf Si Si Si Hf Hf Hf Hf Hf Si Si Si Hf Hf", "substrate_atoms": 56, "positions_from_the_learned_potential_A": [[-4.31, -2.5, 7.25], [-6.0, -3.48, 8.93], [-2.34, -3.7, 8.71], [-1.95, -1.13, 10.16], [-4.06, -4.7, 10.75], [-3.95, -2.28, 12.14], [-0.1, -2.4, 12.13], [-6.09, -3.51, 13.82], [-2.03, -3.51, 13.82], [-2.03, -1.17, 15.48], [-4.06, -4.69, 15.48], [-4.06, -2.34, 17.14], [0.0, -2.34, 17.14], [2.03, -3.51, 18.79], [-2.03, -3.51, 18.79], [-2.03, -1.17, 20.45], [-4.06, -4.69, 20.45], [-4.06, -2.34, 22.11], [-0.0, -2.34, 22.11], [2.03, -3.51, 23.76], [-2.03, -3.51, 23.76], [-2.35, -1.26, 25.5], [-4.03, -4.76, 25.38], [-4.44, -2.64, 27.22], [-0.15, -1.82, 27.0], [-0.01, -4.68, 29.86], [-2.0, -3.58, 28.28], [-3.64, -6.13, 29.78], [-2.28, -6.02, 7.25], [-3.98, -6.99, 8.93], [-4.37, -0.19, 8.71], [0.08, -4.64, 10.16], [-6.09, -1.18, 10.75], [-1.92, -5.8, 12.14], [1.93, -5.92, 12.13], [-8.12, -0.0, 13.82], [-4.06, -0.0, 13.82], [0.0, -4.69, 15.48], [-6.09, -1.17, 15.48], [-2.03, -5.86, 17.14], [2.03, -5.86, 17.14], [-8.12, -0.0, 18.79], [-4.06, 0.0, 18.79], [0.0, -4.69, 20.45], [-6.09, -1.17, 20.45], [-2.03, -5.86, 22.11], [2.03, -5.86, 22.11], [-8.12, -0.0, 23.76], [-4.06, 0.0, 23.76], [0.11, -4.36, 25.5], [-6.06, -1.18, 25.4], [-1.8, -5.78, 26.77], [1.42, -6.25, 28.3], [-0.75, -2.01, 30.13], [-3.45, -1.62, 29.68], [-6.15, -1.81, 30.78], [-4.33, -1.77, 43.06], [0.87, -3.45, 43.06], [-7.25, -0.08, 43.07], [-1.27, -1.77, 43.15], [-0.66, -6.1, 43.15], [-4.71, -4.47, 43.14], [1.84, -6.46, 42.12], [-2.21, -4.11, 42.12], [-0.21, -1.76, 40.51], [-1.19, -7.01, 40.51], [-5.25, -3.54, 40.51], [-3.1, -1.76, 40.56], [0.26, -4.52, 40.57], [-3.8, -6.04, 40.57], [-2.22, -4.11, 39.25], [1.84, -6.45, 39.25], [-4.21, -1.76, 37.87], [0.81, -3.55, 37.87], [-3.25, -7.01, 37.87], [-1.31, -1.77, 37.87], [-0.64, -6.06, 37.87], [-4.69, -4.5, 37.87], [1.84, -6.45, 36.52], [-2.22, -4.11, 36.52], [-0.2, -1.76, 35.16], [-1.19, -7.01, 35.15], [-5.26, -3.53, 35.2], [-3.1, -1.76, 35.2], [0.25, -4.51, 35.19], [-3.81, -6.05, 35.18], [-2.21, -4.11, 33.81], [1.81, -6.44, 33.8], [-4.19, -1.74, 32.6], [0.78, -3.57, 32.55], [-3.27, -6.97, 32.52], [-1.39, -1.73, 32.59], [-0.61, -5.99, 32.42], [-4.73, -4.5, 32.63], [1.96, -6.38, 31.01], [-2.46, -4.05, 31.1]], "relaxed_positions_A": [[-4.31, -2.5, 7.25], [-6.0, -3.48, 8.93], [-2.34, -3.7, 8.71], [-1.95, -1.13, 10.16], [-4.06, -4.7, 10.75], [-3.95, -2.28, 12.14], [-0.1, -2.4, 12.13], [-6.09, -3.51, 13.82], [-2.03, -3.51, 13.82], [-2.03, -1.17, 15.48], [-4.06, -4.69, 15.48], [-4.06, -2.34, 17.14], [0.0, -2.34, 17.14], [2.03, -3.51, 18.79], [-2.03, -3.51, 18.79], [-2.03, -1.17, 20.45], [-4.06, -4.69, 20.45], [-4.06, -2.34, 22.11], [0.0, -2.34, 22.11], [2.03, -3.51, 23.76], [-2.03, -3.51, 23.76], [-2.33, -1.22, 25.51], [-4.05, -4.79, 25.39], [-4.4, -2.65, 27.13], [-0.15, -1.89, 26.95], [0.06, -4.58, 29.83], [-2.01, -3.6, 28.27], [-3.67, -6.11, 29.84], [-2.28, -6.02, 7.25], [-3.98, -6.99, 8.93], [-4.37, -0.19, 8.71], [0.08, -4.64, 10.16], [-6.09, -1.18, 10.75], [-1.92, -5.8, 12.14], [1.93, -5.92, 12.13], [-8.12, 0.0, 13.82], [-4.06, 0.0, 13.82], [0.0, -4.69, 15.48], [-6.09, -1.17, 15.48], [-2.03, -5.86, 17.14], [2.03, -5.86, 17.14], [-8.12, 0.0, 18.79], [-4.06, 0.0, 18.79], [0.0, -4.69, 20.45], [-6.09, -1.17, 20.45], [-2.03, -5.86, 22.11], [2.03, -5.86, 22.11], [-8.12, 0.0, 23.76], [-4.06, 0.0, 23.76], [0.07, -4.39, 25.52], [-6.07, -1.19, 25.38], [-1.85, -5.83, 26.79], [1.4, -6.29, 28.31], [-0.79, -1.96, 30.11], [-3.5, -1.7, 29.72], [-6.15, -1.79, 30.82], [-4.31, -1.76, 43.11], [0.89, -3.44, 43.1], [-7.23, -0.07, 43.11], [-1.26, -1.76, 43.19], [-0.64, -6.09, 43.19], [-4.7, -4.46, 43.19], [1.85, -6.45, 42.16], [-2.2, -4.1, 42.16], [-0.2, -1.76, 40.55], [-1.17, -7.01, 40.56], [-5.23, -3.54, 40.55], [-3.09, -1.76, 40.61], [0.27, -4.51, 40.61], [-3.79, -6.04, 40.61], [-2.2, -4.1, 39.29], [1.86, -6.44, 39.29], [-4.2, -1.76, 37.91], [0.83, -3.55, 37.91], [-3.23, -7.0, 37.91], [-1.3, -1.76, 37.91], [-0.62, -6.05, 37.91], [-4.68, -4.49, 37.91], [1.86, -6.44, 36.57], [-2.2, -4.1, 36.57], [-0.18, -1.75, 35.23], [-1.19, -7.03, 35.2], [-5.24, -3.54, 35.23], [-3.08, -1.75, 35.24], [0.26, -4.51, 35.21], [-3.79, -6.05, 35.2], [-2.21, -4.1, 33.84], [1.84, -6.45, 33.84], [-4.16, -1.75, 32.64], [0.78, -3.55, 32.55], [-3.28, -6.98, 32.58], [-1.36, -1.72, 32.6], [-0.6, -5.99, 32.42], [-4.73, -4.49, 32.62], [1.92, -6.4, 31.01], [-2.38, -4.09, 31.12]], "largest_force_eV_per_A": 0.019}, "notes_on_the_results": {"warnings": ["AgBr's bare levels, and so the dipole, are those of its partly filled plane, and may be far from a real surface's. So may the line-up, where the crystals hardly bond.", "The joined cell has rearranged, moving an atom of Ag in AgBr by 2.5 Å, and another search could end elsewhere.", "The crystals have begun to react or mix, and the values include that. These atoms have lost at least half of their shortest bonds to their own crystal, and are bonded to the other: 1 Ag of AgBr (from Br to Hf).", "Alone, the slab of AgBr has rearranged, moving an atom of Br by 3.2 Å. Its bare levels are that slab's, and the work is measured against it."]}, "run_times": ["structure search with the learned potential PET-MAD and D3 (96 atoms): 367 s on 16 vCPUs (AMD EPYC).", "r²SCAN+rVV10 potentials and edges of a bulk crystal in our DFT code (2 atoms): 5 s on 16 vCPUs (AMD EPYC).", "HSE06 band edges of a bulk crystal in our DFT code (2 atoms): 5 s on 16 vCPUs (AMD EPYC).", "r²SCAN+rVV10 relaxation of a slab in our DFT code, 7 runs (40 to 96 atoms): 43 to 332 s each on 16 vCPUs (AMD EPYC).", "r²SCAN+rVV10 single point of a slab in our DFT code, 3 runs (96 atoms): 319 to 426 s each on 60 vCPUs (Intel Xeon).", "r²SCAN+rVV10 single point of a slab in our DFT code, 4 runs (40 to 56 atoms): 88 to 213 s each on 16 vCPUs (AMD EPYC)."]}